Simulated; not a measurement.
{"property": "nucleation of a metal on a surface: a small cluster, flat against heaped", "metal": "W", "atoms": 2, "substrate": "bare cubic TaN(100), distorted", "series": ["W clusters on bare cubic TaN(100), distorted, by the number of atoms", "Clusters of 2 atoms on bare cubic TaN(100), distorted, by the metal", "Clusters of 2 W atoms, by the substrate"], "slab": "The slab was cut from the bulk crystal, with 3 atomic layers. The lowest is held at the bulk's places. Its cell has 96 atoms. Real cubic TaN has vacancies. This perfect, thin slab distorts, which in r²SCAN+rVV10 lifts one top N in four and lowers the energy by about 0.17 eV for each top Ta. That pattern is this cell's, not a measured one, and another functional or an adsorbate can change it. ", "method": "Plane-wave PAW DFT, with a dipole correction, a 3×3 k-mesh and 0.15 eV of Gaussian smearing, from which the energies are extrapolated to none. PBEsol (cutoff 510 eV) chose the structures. r²SCAN+rVV10 (510 eV) and RPBE (510 eV) relaxed those again wherever they give a value, with no wider search. All are on r²SCAN+rVV10's lattice. In the DFT code each final energy had a search for lower electronic states with collinear spins, which doesn't try every magnetic order. There is no spin–orbit, zero-point or thermal term, and no vibrations were calculated. The free atom is in each method's lowest state, which needn't be the real atom's.", "search": "The learned potentials PET-MAD-S v1.6.0 and PET-OMat-S v1.0.0 (with D3) and a third one relaxed 350 random, grown and altered starts, and any that split or came within 4.3 Å of its periodic image was dropped. PBEsol at 450 eV on a 2×2 k-mesh shifted off Γ began to relax 12 of their low structures, and went on with 4, of which 3 had the full settings. A potential also chose some of the relaxations' steps, but every structure here ends on DFT's own forces (at most 0.06 eV/Å, or 0.08 in the other relaxed methods).", "definitions": "A cluster is heaped if an atom sits on top of others, or stands over 1.2 Å above one and clearly further from the slab, so an upright one counts. Any other is called flat, and can be tilted, puckered or even three-dimensional. Either may be a saddle. One under which a bond of the slab has parted counts apart, as reacted. Reactions, alloying and defects weren't searched for. But for their difference, the energies are of the lower of flat and heaped, and a positive binding is a gain.", "known_errors": "This method missed our own marks against measurements. In r²SCAN+rVV10, dimers' binding on metals had a median error of 47% (0.09 eV; always guessing the measured median gives 34%), too strong in 6 of 14, with the right sign in 10 of 11 changes over 0.1 eV. Lone atoms' binding, nearly all on metals, had a median error of 26% (0.53 eV; always guessing the measured median gives 15%), too strong in 21 of 26, with the right sign in 48 of 62 changes over 0.1 eV. Whether the flat cluster of six is the lower gave the observed wetting in 50 of 59 pairs, and wrongly said 'wets' in 9 and 'does not wet' in 0, while guessing that metals alone are wetted gets 50. No nitride, silica or passivated face was among these. A search of twice the effort from another seed, on 25 random pairs of this sort, ended over 0.1 eV lower for 8 of 129 structures and as much higher for 1 (by at most 1.2 eV, or 11% of that one's binding against free atoms). It found 6 forms that the first hadn't, and missed 3. With a denser mesh (and a metal one layer thicker) or a wider sheet, the binding per atom of 12 clusters of four against free atoms moved by at most 0.09 eV (2%). Heaped less flat moved by at most 0.11 eV (10% of its mean size), but for one case whose new search missed the lowest heap, by 2.0 eV.", "doubts": ["Some of these results are doubtful; see the notes after them."], "energies_eV": {"binding per atom, against lone adatoms": {"PBEsol": 1.07, "r²SCAN+rVV10": 0.98, "RPBE": 0.93}, "binding of the last atom, against a lone adatom": {"PBEsol": 2.14, "r²SCAN+rVV10": 1.96, "RPBE": 1.85}, "energy per atom over the bulk metal": {"PBEsol": 3.0, "r²SCAN+rVV10": 3.17, "RPBE": 3.0}, "binding per atom, against free atoms": {"PBEsol": 6.15, "r²SCAN+rVV10": 5.18, "RPBE": 4.65}}, "agreement_on_the_sign": {"binding per atom, against lone adatoms": "all 3 methods agree"}, "forms_not_found": {"heaped": "The potentials' search gave no heaped structure, so DFT tried none."}, "reacted_over_the_lowest_intact_in_PBEsol_eV": -0.56, "structures_in_PBEsol": {"surface_cell_ang": [[12.41, 0.0], [0.0, 12.41]], "flat": {"shape": "a line", "raised_atoms": 0, "distances_between_neighbours_ang": [2.38], "each_atom's_nearest_in_the_slab_ang": ["N 1.95", "N 1.95"], "heights_over_the_clean_slab's_highest_atom_but_H_ang": [1.52, 1.52], "largest_move_of_a_slab_atom_but_H_ang": 0.22, "bader_charge_e": 0.08, "atoms'_Hirshfeld_moments_muB": [0.0, 0.0], "moment_of_the_cell_muB": 0.0, "work_function_eV": 3.56, "binding_within_the_cluster_lifted_off_and_frozen_eV": 4.33, "binding_of_that_frozen_cluster_to_the_slab_eV": 7.96, "distance_to_its_periodic_image_ang": 10.0, "atoms_from_its_middle_ang": ["W 0.01 -1.19 0.00", "W -0.01 1.19 0.00"], "nearest_slab_atoms_ang": ["N 0.03 -1.54 -1.92", "N -0.03 1.54 -1.92", "Ta 1.75 0.03 -1.75", "Ta -1.75 -0.02 -1.75", "Ta 1.68 3.09 -1.86", "Ta -1.68 -3.09 -1.86", "Ta 1.66 -3.19 -1.87", "Ta -1.66 3.19 -1.87"]}, "reacted": {"shape": "a line", "distances_between_neighbours_ang": [2.49], "each_atom's_nearest_in_the_slab_ang": ["N 1.94", "N 1.91"], "heights_over_the_clean_slab's_highest_atom_but_H_ang": [1.49, 1.55], "slab_bonds_parted": {"N–Ta": 3}, "largest_move_of_a_slab_atom_but_H_ang": 1.69, "bader_charge_e": 0.09, "atoms'_Hirshfeld_moments_muB": [0.0, 0.0], "moment_of_the_cell_muB": 0.0, "work_function_eV": 3.67, "distance_to_its_periodic_image_ang": 9.9, "atoms_from_its_middle_ang": ["W 1.24 -0.03 -0.03", "W -1.24 0.03 0.03"], "nearest_slab_atoms_ang": ["N -3.12 0.01 -0.34", "N 1.37 0.02 -1.96", "Ta -0.26 1.62 -1.77", "Ta -0.25 -1.59 -1.76", "Ta 2.91 -1.66 -1.83", "Ta 2.91 1.70 -1.84", "Ta -3.30 1.48 -1.75", "Ta -3.29 -1.45 -1.74"]}}, "lone_adatom": {"binding_against_the_free_atom_eV": {"PBEsol": 5.08, "r²SCAN+rVV10": 4.2, "RPBE": 3.73}, "in_PBEsol": {"each_atom's_nearest_in_the_slab_ang": ["N 1.94"], "heights_over_the_clean_slab's_highest_atom_but_H_ang": [1.44], "largest_move_of_a_slab_atom_but_H_ang": 0.29, "bader_charge_e": -0.1, "atoms'_Hirshfeld_moments_muB": [0.0], "moment_of_the_cell_muB": 0.0, "work_function_eV": 3.37}}, "free_atom's_unpaired_electrons": {"PBEsol": 6.0, "r²SCAN+rVV10": 6.0, "RPBE": 6.0}, "bulk_metal_cohesive_energy_eV": {"PBEsol": 9.14, "r²SCAN+rVV10": 8.35, "RPBE": 7.66}, "clean_slab_in_PBEsol": {"work_function_eV": 3.39}, "notes_on_the_results": {"doubts": ["With 1 and 2 W a reacted structure lies lower in PBEsol, so the intact ones that the energies use are only metastable.", "The clean slab is magnetic in r²SCAN+rVV10, which may be an artefact, and the energies there include whatever of that magnetism the metal quenches."]}, "run_times": ["relaxations with a learned potential, and not DFT, 5 runs (97 to 98 atoms): 1 to 6 s each on one shared H100.", "search for a cluster's structures on the learned potential PET-MAD-S v1.6.0, 2 runs (97 to 98 atoms): 351 to 379 s each on 8 vCPUs (AMD EPYC, Intel Xeon).", "search for a cluster's structures on the learned potential PET-OMat-S v1.0.0, 2 runs (97 to 98 atoms): 291 to 338 s each on 8 vCPUs (AMD EPYC, Intel Xeon).", "PBEsol points of a first look at a cluster, in the DFT code, 8 runs (97 to 98 atoms): 221 to 308 s each on 16 vCPUs (AMD EPYC).", "PBEsol points of a first look at a cluster (first steps chosen on PET-MAD-S v1.6.0, corrected to them), in the DFT code, 7 runs (97 to 98 atoms): 218 to 286 s each on 16 vCPUs (AMD EPYC).", "PBEsol points of a first look at a cluster (first steps chosen on PET-OMat-S v1.0.0, corrected to them), in the DFT code, 7 runs (97 to 98 atoms): 274 to 331 s each on 16 vCPUs (AMD EPYC).", "PBEsol points that relax a cluster (first steps chosen on PET-OMat-S v1.0.0, corrected to them), in the DFT code, 2 runs (97 to 98 atoms): 167 to 216 s each on 8 vCPUs (AMD EPYC).", "PBEsol points that relax a cluster, in the DFT code, 2 runs (97 to 98 atoms): 212 to 321 s each on 8 vCPUs (AMD EPYC).", "PBEsol points that relax a cluster (first steps chosen on PET-MAD-S v1.6.0, corrected to them), in the DFT code (98 atoms): 327 s on 8 vCPUs (AMD EPYC).", "PBEsol points that relax a cluster, with the search for lower states (first steps chosen on PET-OMat-S v1.0.0, corrected to them), in the DFT code, 5 runs (97 to 98 atoms): 527 to 645 s each on 32 vCPUs (AMD EPYC, Intel Xeon).", "PBEsol points that relax a cluster, with the search for lower states (first steps chosen on PET-MAD-S v1.6.0, corrected to them), in the DFT code (98 atoms): 635 s on 32 vCPUs (AMD EPYC).", "r²SCAN+rVV10 points that relax a cluster, with the search for lower states (first steps chosen on PET-OMat-S v1.0.0, corrected to them), in the DFT code, 2 runs (97 to 98 atoms): 2,955 to 3,012 s each on 32 vCPUs (AMD EPYC).", "RPBE points that relax a cluster, with the search for lower states (first steps chosen on PET-OMat-S v1.0.0, corrected to them), in the DFT code, 2 runs (97 to 98 atoms): 1,440 to 1,576 s each on 32 vCPUs (AMD EPYC).", "PBEsol single points of a cluster lifted off its slab, with the search for lower states, in the DFT code (2 atoms): 38 s on 8 vCPUs (AMD EPYC).", "r²SCAN+rVV10 relaxation of a clean slab (96 atoms): 7,899 s on 16 vCPUs (AMD EPYC).", "PBEsol relaxation of a clean slab, 2 runs (96 atoms): 656 to 846 s each on 16 vCPUs (AMD EPYC).", "test of whether clusters break a slab's bonds, on the learned potential PET-MAD-S v1.6.0 (100 atoms): 158 s on 4 vCPUs (AMD EPYC).", "test of whether clusters break a slab's bonds, on the learned potential PET-OMat-S v1.0.0 (100 atoms): 128 s on 4 vCPUs (AMD EPYC).", "drawing of a cluster's random starts, 14 runs (97 to 102 atoms): 2 to 3 s each on 4 vCPUs (AMD EPYC).", "RPBE relaxation of a clean slab, 2 runs (96 atoms): 694 to 1,090 s each on 16 vCPUs (AMD EPYC).", "PBEsol single point of a clean slab, with the search for lower states, in the DFT code (96 atoms): 674 s on 16 vCPUs (AMD EPYC).", "PBEsol states of a free atom in the DFT code (1 atoms): 14 s on 8 vCPUs (AMD EPYC).", "PBEsol relaxation of a bulk metal in the DFT code (1 atoms): 8 s on 8 vCPUs (AMD EPYC).", "r²SCAN+rVV10 single point of a clean slab, with the search for lower states, in the DFT code (96 atoms): 1,190 s on 32 vCPUs (AMD EPYC).", "r²SCAN+rVV10 states of a free atom in the DFT code (1 atoms): 32 s on 8 vCPUs (AMD EPYC).", "r²SCAN+rVV10 relaxation of a bulk metal in the DFT code (1 atoms): 8 s on 8 vCPUs (AMD EPYC).", "RPBE single point of a clean slab, with the search for lower states, in the DFT code (96 atoms): 895 s on 16 vCPUs (AMD EPYC).", "RPBE states of a free atom in the DFT code (1 atoms): 16 s on 8 vCPUs (AMD EPYC).", "RPBE relaxation of a bulk metal in the DFT code (1 atoms): 8 s on 8 vCPUs (AMD EPYC)."]}